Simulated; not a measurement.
{"formula": "La3Y13O24", "space_group": "C2", "property": "infrared spectrum", "method": {"name": "r²SCAN, from the harmonic vibrations at Γ and the Born charges", "program": "dft", "known_error": "In our tests of r²SCAN on 200 measured infrared and Raman lines of 41 crystals, half of the frequencies were within 1.6% and nine in ten within 7%, soft ones worst, but no intensity was compared with a measurement."}, "notes": ["By symmetry, the optical modes are 57A + 60B, seen in both Raman and infrared spectra.", "Only a few kinds of bond are examined in naming a mode's motion, so it may also stretch others.", "The lines are at their harmonic, transverse frequencies. Stability away from Γ wasn't calculated. Intensities are areas, averaged over directions and for a mole of the formula as it's written. A relative one has the largest as 100. Brackets give the direction of the field that is absorbed. Only the main shares of the kinetic energy are given.", "The remaining notes are on the crystal's structure and ground state.", "The gap in r²SCAN is typically 20 to 30% too narrow, by our tests."], "caution": "Some of these results are doubtful; see the notes after them.", "structure": {"cell": {"a": 15.157, "b": 10.759, "c": 10.746, "beta": 134.78}, "sites": [["La", "2a", 0, 0, 0], ["La", "4c", 0.2199, 0.5264, 0.9707], ["Y", "2a", 0, 0.4899, 0], ["Y", "2b", 0, 0.0599, 0.5], ["Y", "2b", 0, 0.5624, 0.5], ["Y", "4c", 0.0048, 0.7742, 0.2538], ["Y", "4c", 0.0065, 0.2806, 0.2618], ["Y", "4c", 0.2191, 0.0282, 0.4716], ["Y", "4c", 0.2476, 0.7792, 0.7123], ["Y", "4c", 0.2492, 0.2751, 0.7792], ["O", "4c", 0.0971, 0.406, 0.7005], ["O", "4c", 0.0968, 0.6467, 0.9926], ["O", "4c", 0.098, 0.9076, 0.4873], ["O", "4c", 0.1056, 0.153, 0.2232], ["O", "4c", 0.1229, 0.1422, 0.771], ["O", "4c", 0.1275, 0.9043, 0.9759], ["O", "4c", 0.1298, 0.636, 0.478], ["O", "4c", 0.131, 0.4204, 0.2822], ["O", "4c", 0.1329, 0.3649, 0.0162], ["O", "4c", 0.134, 0.6855, 0.7497], ["O", "4c", 0.1421, 0.1761, 0.5242], ["O", "4c", 0.1487, 0.8749, 0.2736]], "relaxed_in": "r²SCAN", "starting_structure": "a guess, made by putting other elements into another crystal's structure, and relaxing or resizing it with learned potentials"}, "values": {"infrared_active_lines": 117, "strongest_line_cm-1": 344, "its_intensity_km_per_mol": 3659, "total_intensity_km_per_mol": 34334, "highest_polar_longitudinal_frequency_cm-1": 608, "lines": [{"frequency_cm-1": 91, "symmetry": "B (⊥ b)", "relative_intensity": 0, "raman_active": true, "kinetic_energy": "La 66%, Y 27%"}, {"frequency_cm-1": 102, "symmetry": "B (⊥ b)", "relative_intensity": 0, "raman_active": true, "kinetic_energy": "La 53%, Y 37%"}, {"frequency_cm-1": 104, "symmetry": "A (∥ b)", "relative_intensity": 0, "raman_active": true, "kinetic_energy": "Y 56%, La 38%"}, {"frequency_cm-1": 110, "symmetry": "A (∥ b)", "relative_intensity": 0, "raman_active": true, "kinetic_energy": "La 53%, Y 41%"}, {"frequency_cm-1": 111, "symmetry": "B (⊥ b)", "relative_intensity": 0, "raman_active": true, "kinetic_energy": "La 61%, Y 33%"}, {"frequency_cm-1": 112, "symmetry": "A (∥ b)", "relative_intensity": 0, "raman_active": true, "kinetic_energy": "Y 48%, La 44%"}, {"frequency_cm-1": 118, "symmetry": "A (∥ b)", "relative_intensity": 0, "raman_active": true, "kinetic_energy": "Y 76%, La 16%"}, {"frequency_cm-1": 119, "symmetry": "B (⊥ b)", "relative_intensity": 0, "raman_active": true, "kinetic_energy": "Y 68%, La 23%"}, {"frequency_cm-1": 122, "symmetry": "A (∥ b)", "relative_intensity": 0, "raman_active": true, "kinetic_energy": "Y 80%"}, {"frequency_cm-1": 126, "symmetry": "B (⊥ b)", "relative_intensity": 0, "raman_active": true, "kinetic_energy": "Y 70%, La 22%"}, {"frequency_cm-1": 128, "symmetry": "A (∥ b)", "relative_intensity": 0, "raman_active": true, "kinetic_energy": "Y 84%"}, {"frequency_cm-1": 129, "symmetry": "B (⊥ b)", "relative_intensity": 0, "raman_active": true, "kinetic_energy": "Y 83%"}, {"frequency_cm-1": 138, "symmetry": "A (∥ b)", "relative_intensity": 2, "raman_active": true, "kinetic_energy": "Y 51%, La 43%"}, {"frequency_cm-1": 146, "symmetry": "A (∥ b)", "relative_intensity": 0, "raman_active": true, "kinetic_energy": "Y 68%, La 23%"}, {"frequency_cm-1": 147, "symmetry": "B (⊥ b)", "relative_intensity": 0, "raman_active": true, "kinetic_energy": "Y 94%"}, {"frequency_cm-1": 149, "symmetry": "B (⊥ b)", "relative_intensity": 0, "raman_active": true, "kinetic_energy": "Y 81%"}, {"frequency_cm-1": 154, "symmetry": "A (∥ b)", "relative_intensity": 0, "raman_active": true, "kinetic_energy": "Y 71%, La 23%"}, {"frequency_cm-1": 154, "symmetry": "B (⊥ b)", "relative_intensity": 0, "raman_active": true, "kinetic_energy": "Y 76%, La 20%"}, {"frequency_cm-1": 161, "symmetry": "B (⊥ b)", "relative_intensity": 0, "raman_active": true, "kinetic_energy": "Y 63%, La 32%"}, {"frequency_cm-1": 162, "symmetry": "A (∥ b)", "relative_intensity": 0, "raman_active": true, "kinetic_energy": "Y 83%"}, {"frequency_cm-1": 165, "symmetry": "B (⊥ b)", "relative_intensity": 0, "raman_active": true, "kinetic_energy": "Y 92%"}, {"frequency_cm-1": 167, "symmetry": "B (⊥ b)", "relative_intensity": 0, "raman_active": true, "kinetic_energy": "Y 81%"}, {"frequency_cm-1": 170, "symmetry": "A (∥ b)", "relative_intensity": 0, "raman_active": true, "kinetic_energy": "Y 79%"}, {"frequency_cm-1": 174, "symmetry": "B (⊥ b)", "relative_intensity": 0, "raman_active": true, "kinetic_energy": "Y 91%"}, {"frequency_cm-1": 176, "symmetry": "B (⊥ b)", "relative_intensity": 0, "raman_active": true, "kinetic_energy": "Y 93%"}, {"frequency_cm-1": 177, "symmetry": "A (∥ b)", "relative_intensity": 0, "raman_active": true, "kinetic_energy": "Y 78%"}, {"frequency_cm-1": 184, "symmetry": "A (∥ b)", "relative_intensity": 0, "raman_active": true, "kinetic_energy": "Y 88%"}, {"frequency_cm-1": 186, "symmetry": "A (∥ b)", "relative_intensity": 0, "raman_active": true, "kinetic_energy": "Y 84%"}, {"frequency_cm-1": 186, "symmetry": "B (⊥ b)", "relative_intensity": 0, "raman_active": true, "kinetic_energy": "Y 83%"}, {"frequency_cm-1": 190, "symmetry": "B (⊥ b)", "relative_intensity": 0, "raman_active": true, "kinetic_energy": "Y 87%"}, {"frequency_cm-1": 209, "symmetry": "A (∥ b)", "relative_intensity": 3, "raman_active": true, "kinetic_energy": "Y 75%"}, {"frequency_cm-1": 213, "symmetry": "B (⊥ b)", "relative_intensity": 1, "raman_active": true, "kinetic_energy": "Y 61%, La 28%"}, {"frequency_cm-1": 215, "symmetry": "B (⊥ b)", "relative_intensity": 4, "raman_active": true, "kinetic_energy": "Y 63%, La 25%"}, {"frequency_cm-1": 218, "symmetry": "A (∥ b)", "relative_intensity": 1, "raman_active": true, "kinetic_energy": "Y 83%"}, {"frequency_cm-1": 220, "symmetry": "B (⊥ b)", "relative_intensity": 4, "raman_active": true, "kinetic_energy": "Y 68%, La 18%"}, {"frequency_cm-1": 224, "symmetry": "A (∥ b)", "relative_intensity": 0, "raman_active": true, "kinetic_energy": "Y 83%"}, {"frequency_cm-1": 227, "symmetry": "A (∥ b)", "relative_intensity": 0, "raman_active": true, "kinetic_energy": "Y 76%"}, {"frequency_cm-1": 228, "symmetry": "B (⊥ b)", "relative_intensity": 0, "raman_active": true, "kinetic_energy": "Y 81%"}, {"frequency_cm-1": 229, "symmetry": "A (∥ b)", "relative_intensity": 0, "raman_active": true, "kinetic_energy": "Y 87%"}, {"frequency_cm-1": 231, "symmetry": "A (∥ b)", "relative_intensity": 0, "raman_active": true, "kinetic_energy": "Y 81%"}, {"frequency_cm-1": 233, "symmetry": "B (⊥ b)", "relative_intensity": 1, "raman_active": true, "kinetic_energy": "Y 81%, O 16%"}, {"frequency_cm-1": 235, "symmetry": "B (⊥ b)", "relative_intensity": 2, "raman_active": true, "kinetic_energy": "Y 84%"}, {"frequency_cm-1": 269, "symmetry": "A (∥ b)", "relative_intensity": 43, "raman_active": true, "kinetic_energy": "O 83%, Y 16%", "motion": "stretches Y–O"}, {"frequency_cm-1": 270, "symmetry": "B (⊥ b)", "relative_intensity": 66, "raman_active": true, "kinetic_energy": "O 78%, Y 20%", "motion": "stretches Y–O"}, {"frequency_cm-1": 278, "symmetry": "B (⊥ b)", "relative_intensity": 29, "raman_active": true, "kinetic_energy": "O 70%, Y 26%"}, {"frequency_cm-1": 280, "symmetry": "B (⊥ b)", "relative_intensity": 8, "raman_active": true, "kinetic_energy": "Y 63%, O 27%"}, {"frequency_cm-1": 280, "symmetry": "A (∥ b)", "relative_intensity": 9, "raman_active": true, "kinetic_energy": "Y 75%"}, {"frequency_cm-1": 283, "symmetry": "B (⊥ b)", "relative_intensity": 27, "raman_active": true, "kinetic_energy": "Y 71%, O 23%"}, {"frequency_cm-1": 289, "symmetry": "A (∥ b)", "relative_intensity": 55, "raman_active": true, "kinetic_energy": "O 87%", "motion": "stretches Y–O"}, {"frequency_cm-1": 293, "symmetry": "B (⊥ b)", "relative_intensity": 43, "raman_active": true, "kinetic_energy": "O 78%, Y 22%", "motion": "stretches Y–O"}, {"frequency_cm-1": 295, "symmetry": "A (∥ b)", "relative_intensity": 11, "raman_active": true, "kinetic_energy": "O 92%", "motion": "stretches Y–O"}, {"frequency_cm-1": 296, "symmetry": "B (⊥ b)", "relative_intensity": 61, "raman_active": true, "kinetic_energy": "O 79%, Y 19%"}, {"frequency_cm-1": 299, "symmetry": "B (⊥ b)", "relative_intensity": 18, "raman_active": true, "kinetic_energy": "O 90%", "motion": "stretches Y–O"}, {"frequency_cm-1": 300, "symmetry": "A (∥ b)", "relative_intensity": 9, "raman_active": true, "kinetic_energy": "O 93%"}, {"frequency_cm-1": 302, "symmetry": "A (∥ b)", "relative_intensity": 4, "raman_active": true, "kinetic_energy": "O 96%", "motion": "stretches Y–O"}, {"frequency_cm-1": 303, "symmetry": "B (⊥ b)", "relative_intensity": 5, "raman_active": true, "kinetic_energy": "O 88%", "motion": "stretches Y–O"}, {"frequency_cm-1": 307, "symmetry": "A (∥ b)", "relative_intensity": 5, "raman_active": true, "kinetic_energy": "O 93%", "motion": "stretches Y–O"}, {"frequency_cm-1": 308, "symmetry": "B (⊥ b)", "relative_intensity": 47, "raman_active": true, "kinetic_energy": "O 85%", "motion": "stretches Y–O"}, {"frequency_cm-1": 308, "symmetry": "A (∥ b)", "relative_intensity": 2, "raman_active": true, "kinetic_energy": "O 86%"}, {"frequency_cm-1": 312, "symmetry": "B (⊥ b)", "relative_intensity": 3, "raman_active": true, "kinetic_energy": "O 89%"}, {"frequency_cm-1": 313, "symmetry": "B (⊥ b)", "relative_intensity": 5, "raman_active": true, "kinetic_energy": "O 92%"}, {"frequency_cm-1": 314, "symmetry": "A (∥ b)", "relative_intensity": 0, "raman_active": true, "kinetic_energy": "O 94%"}, {"frequency_cm-1": 315, "symmetry": "B (⊥ b)", "relative_intensity": 58, "raman_active": true, "kinetic_energy": "O 89%", "motion": "stretches Y–O"}, {"frequency_cm-1": 325, "symmetry": "A (∥ b)", "relative_intensity": 27, "raman_active": true, "kinetic_energy": "O 91%", "motion": "stretches Y–O"}, {"frequency_cm-1": 328, "symmetry": "B (⊥ b)", "relative_intensity": 6, "raman_active": true, "kinetic_energy": "O 94%", "motion": "stretches Y–O"}, {"frequency_cm-1": 329, "symmetry": "A (∥ b)", "relative_intensity": 0, "raman_active": true, "kinetic_energy": "O 94%", "motion": "stretches Y–O"}, {"frequency_cm-1": 330, "symmetry": "B (⊥ b)", "relative_intensity": 26, "raman_active": true, "kinetic_energy": "O 95%", "motion": "stretches Y–O"}, {"frequency_cm-1": 331, "symmetry": "A (∥ b)", "relative_intensity": 0, "raman_active": true, "kinetic_energy": "O 94%", "motion": "stretches Y–O"}, {"frequency_cm-1": 331, "symmetry": "B (⊥ b)", "relative_intensity": 2, "raman_active": true, "kinetic_energy": "O 96%", "motion": "stretches Y–O"}, {"frequency_cm-1": 335, "symmetry": "A (∥ b)", "relative_intensity": 18, "raman_active": true, "kinetic_energy": "O 92%", "motion": "stretches Y–O"}, {"frequency_cm-1": 337, "symmetry": "B (⊥ b)", "relative_intensity": 47, "raman_active": true, "kinetic_energy": "O 91%", "motion": "stretches Y–O"}, {"frequency_cm-1": 341, "symmetry": "B (⊥ b)", "relative_intensity": 9, "raman_active": true, "kinetic_energy": "O 97%", "motion": "stretches Y–O"}, {"frequency_cm-1": 344, "symmetry": "B (⊥ b)", "relative_intensity": 100, "raman_active": true, "kinetic_energy": "O 89%", "motion": "stretches Y–O"}, {"frequency_cm-1": 344, "symmetry": "A (∥ b)", "relative_intensity": 86, "raman_active": true, "kinetic_energy": "O 91%", "motion": "stretches Y–O"}, {"frequency_cm-1": 347, "symmetry": "A (∥ b)", "relative_intensity": 2, "raman_active": true, "kinetic_energy": "O 94%"}, {"frequency_cm-1": 352, "symmetry": "B (⊥ b)", "relative_intensity": 6, "raman_active": true, "kinetic_energy": "O 92%", "motion": "stretches Y–O"}, {"frequency_cm-1": 356, "symmetry": "A (∥ b)", "relative_intensity": 19, "raman_active": true, "kinetic_energy": "O 91%", "motion": "stretches Y–O"}, {"frequency_cm-1": 359, "symmetry": "A (∥ b)", "relative_intensity": 0, "raman_active": true, "kinetic_energy": "O 94%", "motion": "stretches Y–O"}, {"frequency_cm-1": 361, "symmetry": "B (⊥ b)", "relative_intensity": 5, "raman_active": true, "kinetic_energy": "O 93%", "motion": "stretches Y–O"}, {"frequency_cm-1": 361, "symmetry": "A (∥ b)", "relative_intensity": 0, "raman_active": true, "kinetic_energy": "O 93%", "motion": "stretches Y–O"}, {"frequency_cm-1": 364, "symmetry": "B (⊥ b)", "relative_intensity": 1, "raman_active": true, "kinetic_energy": "O 93%"}, {"frequency_cm-1": 371, "symmetry": "A (∥ b)", "relative_intensity": 1, "raman_active": true, "kinetic_energy": "O 93%", "motion": "stretches Y–O"}, {"frequency_cm-1": 376, "symmetry": "B (⊥ b)", "relative_intensity": 2, "raman_active": true, "kinetic_energy": "O 95%", "motion": "stretches Y–O"}, {"frequency_cm-1": 382, "symmetry": "A (∥ b)", "relative_intensity": 0, "raman_active": true, "kinetic_energy": "O 94%", "motion": "stretches Y–O"}, {"frequency_cm-1": 384, "symmetry": "A (∥ b)", "relative_intensity": 1, "raman_active": true, "kinetic_energy": "O 92%", "motion": "stretches Y–O"}, {"frequency_cm-1": 391, "symmetry": "A (∥ b)", "relative_intensity": 0, "raman_active": true, "kinetic_energy": "O 97%", "motion": "stretches La–O and Y–O"}, {"frequency_cm-1": 391, "symmetry": "B (⊥ b)", "relative_intensity": 7, "raman_active": true, "kinetic_energy": "O 97%", "motion": "stretches Y–O"}, {"frequency_cm-1": 394, "symmetry": "B (⊥ b)", "relative_intensity": 3, "raman_active": true, "kinetic_energy": "O 98%", "motion": "stretches Y–O"}, {"frequency_cm-1": 399, "symmetry": "A (∥ b)", "relative_intensity": 1, "raman_active": true, "kinetic_energy": "O 97%", "motion": "stretches Y–O"}, {"frequency_cm-1": 413, "symmetry": "B (⊥ b)", "relative_intensity": 0, "raman_active": true, "kinetic_energy": "O 96%", "motion": "stretches Y–O"}, {"frequency_cm-1": 414, "symmetry": "B (⊥ b)", "relative_intensity": 0, "raman_active": true, "kinetic_energy": "O 97%", "motion": "stretches Y–O"}, {"frequency_cm-1": 416, "symmetry": "A (∥ b)", "relative_intensity": 0, "raman_active": true, "kinetic_energy": "O 96%", "motion": "stretches Y–O"}, {"frequency_cm-1": 420, "symmetry": "A (∥ b)", "relative_intensity": 0, "raman_active": true, "kinetic_energy": "O 96%", "motion": "stretches Y–O"}, {"frequency_cm-1": 424, "symmetry": "A (∥ b)", "relative_intensity": 0, "raman_active": true, "kinetic_energy": "O 98%", "motion": "stretches Y–O"}, {"frequency_cm-1": 427, "symmetry": "B (⊥ b)", "relative_intensity": 2, "raman_active": true, "kinetic_energy": "O 97%", "motion": "stretches Y–O"}, {"frequency_cm-1": 430, "symmetry": "B (⊥ b)", "relative_intensity": 1, "raman_active": true, "kinetic_energy": "O 98%", "motion": "stretches Y–O"}, {"frequency_cm-1": 436, "symmetry": "B (⊥ b)", "relative_intensity": 0, "raman_active": true, "kinetic_energy": "O 98%", "motion": "stretches Y–O"}, {"frequency_cm-1": 441, "symmetry": "B (⊥ b)", "relative_intensity": 4, "raman_active": true, "kinetic_energy": "O 99%", "motion": "stretches Y–O"}, {"frequency_cm-1": 451, "symmetry": "A (∥ b)", "relative_intensity": 0, "raman_active": true, "kinetic_energy": "O 99%", "motion": "stretches Y–O"}, {"frequency_cm-1": 457, "symmetry": "B (⊥ b)", "relative_intensity": 0, "raman_active": true, "kinetic_energy": "O 98%", "motion": "stretches Y–O"}, {"frequency_cm-1": 462, "symmetry": "A (∥ b)", "relative_intensity": 0, "raman_active": true, "kinetic_energy": "O 99%", "motion": "stretches Y–O"}, {"frequency_cm-1": 465, "symmetry": "B (⊥ b)", "relative_intensity": 1, "raman_active": true, "kinetic_energy": "O 99%", "motion": "stretches Y–O"}, {"frequency_cm-1": 501, "symmetry": "A (∥ b)", "relative_intensity": 0, "raman_active": true, "kinetic_energy": "O 95%", "motion": "stretches Y–O"}, {"frequency_cm-1": 508, "symmetry": "B (⊥ b)", "relative_intensity": 0, "raman_active": true, "kinetic_energy": "O 94%", "motion": "stretches Y–O"}, {"frequency_cm-1": 516, "symmetry": "B (⊥ b)", "relative_intensity": 0, "raman_active": true, "kinetic_energy": "O 95%", "motion": "stretches Y–O"}, {"frequency_cm-1": 520, "symmetry": "A (∥ b)", "relative_intensity": 0, "raman_active": true, "kinetic_energy": "O 94%", "motion": "stretches Y–O"}, {"frequency_cm-1": 542, "symmetry": "A (∥ b)", "relative_intensity": 5, "raman_active": true, "kinetic_energy": "O 94%", "motion": "stretches Y–O"}, {"frequency_cm-1": 543, "symmetry": "B (⊥ b)", "relative_intensity": 9, "raman_active": true, "kinetic_energy": "O 94%", "motion": "stretches Y–O"}, {"frequency_cm-1": 546, "symmetry": "B (⊥ b)", "relative_intensity": 9, "raman_active": true, "kinetic_energy": "O 94%", "motion": "stretches Y–O"}, {"frequency_cm-1": 547, "symmetry": "A (∥ b)", "relative_intensity": 0, "raman_active": true, "kinetic_energy": "O 100%", "motion": "stretches Y–O"}, {"frequency_cm-1": 551, "symmetry": "A (∥ b)", "relative_intensity": 0, "raman_active": true, "kinetic_energy": "O 99%", "motion": "stretches Y–O"}, {"frequency_cm-1": 558, "symmetry": "A (∥ b)", "relative_intensity": 0, "raman_active": true, "kinetic_energy": "O 99%"}, {"frequency_cm-1": 568, "symmetry": "A (∥ b)", "relative_intensity": 0, "raman_active": true, "kinetic_energy": "O 95%", "motion": "stretches Y–O"}, {"frequency_cm-1": 573, "symmetry": "A (∥ b)", "relative_intensity": 0, "raman_active": true, "kinetic_energy": "O 96%", "motion": "stretches Y–O"}, {"frequency_cm-1": 575, "symmetry": "B (⊥ b)", "relative_intensity": 0, "raman_active": true, "kinetic_energy": "O 96%", "motion": "stretches Y–O"}, {"frequency_cm-1": 577, "symmetry": "A (∥ b)", "relative_intensity": 0, "raman_active": true, "kinetic_energy": "O 96%", "motion": "stretches Y–O"}, {"frequency_cm-1": 582, "symmetry": "B (⊥ b)", "relative_intensity": 0, "raman_active": true, "kinetic_energy": "O 96%", "motion": "stretches Y–O"}]}, "ground_state": {"method": "r²SCAN", "program": "dft", "energy_above_hull_meV_per_atom": 17, "magnetic_order": "none"}, "notes_on_the_results": {"notes": ["The second strongest line, at 344 cm⁻¹, is 86% as strong as the strongest, so a small error could make them change places.", "The Born charges, as means over directions and each element's atoms, are 3.96 for La, 3.67 for Y and −2.48 for O. A line's dipole needn't follow from the mean Born charges, since their principal values run from 2.87 to 4.29 for Y and from −3.10 to −2.16 for O."]}, "run_times": {"this_property": ["r²SCAN DFPT Γ-point phonons, permittivity and Born charges with their ground state (40 atoms, 24 k-points, further k-points of its own for the field's response): 4.1 min on 16 vCPUs (AMD EPYC)."]}}